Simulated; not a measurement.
{"formula": "Zr3Mn2Cu", "space_group": "P4/mmm", "property": "magnetic ground state among collinear orders", "method": {"name": "r²SCAN", "program": "dft", "known_error": "On metals of V to Ni other than oxides and halides in our tests, it told rightly whether a magnet has a net moment or is an antiferromagnet in 82 of 96, made strong magnets' net moments 14% too large on average, and gave moments to 13 of 22 that have no magnetic order. Its competing phases and elements may have used any of our builds. Put on one zero, their energies agreed within 0.13 meV per atom in nine of ten, but about one magnetic run in fifty ended in another state."}, "notes": ["The moments are spins alone, and a site's is that within a sphere whose radius is about 0.4 of its atom's shortest bond.", "A label such as Zr1 counts that element's sites, in the structure's order.", "Moments that are too large can reverse the polarisation's sign, as they do in iron.", "In our tests r²SCAN made most magnetic metals' net moments too large, a few by over half. A weak moment can be several times too large, and even a large one may not be real.", "r²SCAN's large moments on Mn made several metals' volumes over 5% too large in our tests."], "caution": "Some of these results are doubtful; see the notes after them.", "structure": {"cell": {"a": 3.176, "c": 11.011}, "sites": [["Zr", "1a", 0, 0, 0], ["Zr", "2g", 0, 0, 0.3434], ["Mn", "2h", 0.5, 0.5, 0.1751], ["Cu", "1d", 0.5, 0.5, 0.5]], "relaxed_in": "r²SCAN", "starting_structure": "a guess, made by putting other elements into a known structure and scaling its cell"}, "values": {"magnetic_order": "ferrimagnetic", "kind_of_order_is_decided_in_this_method": true, "net_moment_μB_per_formula_unit": 4.72, "magnetisation_T": 0.5, "site_moments_μB": {"Zr1": -0.68, "Zr2": -0.48, "Mn": 3.71, "Cu": -0.03}, "spin_polarisation_at_fermi_level_percent": -15, "list_of_orders": [{"order": "parallel spins on Mn with Zr1 opposed", "energy_meV_per_magnetic_atom": 0}, {"order": "spins opposed in none of the Mn–Mn pairs at 3.17 Å, none at 3.87 Å and all at 7.19 Å", "energy_meV_per_magnetic_atom": 21}, {"order": "spins opposed in none of the Mn–Mn pairs at 3.17 Å, all at 3.87 Å and none at 7.19 Å", "energy_meV_per_magnetic_atom": 29}, {"order": "spins opposed in none of the Mn–Mn pairs at 3.17 Å, all at 3.87 Å and all at 7.19 Å", "energy_meV_per_magnetic_atom": 76}, {"order": "spins opposed in all of the Mn–Mn pairs at 3.17 Å, all at 3.87 Å and none at 7.19 Å", "energy_meV_per_magnetic_atom": 354}]}, "ground_state": {"method": "r²SCAN", "program": "dft", "energy_above_hull_meV_per_atom": 90}, "notes_on_the_results": {"notes": ["By their coarse meshes of k-points, the list's energies can be several meV off.", "The polarisation is averaged over about 0.1 eV, and is negative since it favours the minority spin.", "This is the lowest state found from 19 collinear starts. The list's distances and energies, per Mn, are from rougher runs with fewer k-points, on the structure relaxed from parallel spins. With the two compared states relaxed and with the full k-points, the best other state whose large spins aren't parallel (spins opposed in none of the pairs at 3.17 Å, all at 3.87 Å and none at 7.19 Å) lies 9.6 meV per Mn higher. The list leaves out further states, from +146 up.", "The best other state, which lay at +29 meV per Mn in the rougher runs, has relaxed into a structure that differs from the ground state's by a strain of up to 4.3% and shifts of up to 0.03 Å. A start with parallel spins that is relaxed from there reaches no clearly lower form."]}}